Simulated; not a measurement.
{"property": "how strain changes a point defect's energies", "host": "monoclinic HfO2", "formula": "HfO2", "defect": "Nb on a site of Hf paired with Sr on a site of Hf", "symbol": "Nb_Hf–Sr_Hf", "method": "Plane-wave PAW DFT, in a supercell of 144 sites with one k-point away from Γ, Gaussian smearing of 0.01 eV and no symmetry, at 0 K and without vibrations, dispersion or spin–orbit coupling. Each charge starts from its own lowest site, structure and spin, which a search of many sites, rebonded shapes and random moves had found in r²SCAN and HSE06, without strain and with an older build. HSE06 relaxed the atoms to 0.005 eV/Å without strain, and to 0.01 at each strain of the series. DD-r²SCAN and r²SCAN each moved the atoms again, without strain. Each method has its own lattice and elastic constants, and its cutoff's middle is 510 eV in HSE06, 570 eV in DD-r²SCAN and 570 eV in r²SCAN. DD-r²SCAN is a dielectric-dependent global hybrid on r²SCAN, whose 22.0% of exact exchange is the inverse of r²SCAN's optical permittivity. Each relaxed cell was searched for lower electronic states, with an open shell's net spin held. A strained one starts from the unstrained structure and magnetic order, so another form may come lower under strain. Dipoles come from the stress less the perfect supercell's, averaged over the defect's own symmetry. Charged formation energies have Kumagai and Oba's correction, with r²SCAN's static permittivity and its slope in the strain. Their dipoles take the band edge's own slope, in place of the program's estimated offset.", "known_error": "Against measurements, and as a share of their mean size, HSE06 missed the volumes of 12 dopants in Si, Ge, GaAs and diamond by 20% on average, the pressure shifts of 16 levels in Si, Ge, GaAs and InP by 19%, and the traceless dipoles of 6 defects in Si and diamond by 26%, with every clear sign right. Most of those levels' shifts are largely the band's own. No other host was checked, and so no oxide or nitride.", "definitions": "Strain and stress are positive in tension. The conventional cell's a lies along x and its b in the plane of x and y, and tensors are listed as xx, yy, zz, yz, xz and xy. The elastic dipole is minus the formation energy's slope in the strain, with the atoms' chemical potentials fixed. The relaxation volume is that energy's slope in the pressure, where 1 Å³ is 6.24 meV/GPa. It's the crystal's change of volume at a fixed number of sites. An atom's listed neighbours are only its nearest, and may leave out bonds that are over about a tenth longer. A charged defect's values depend on where its electrons go, and have the Fermi level tied to the valence band's top unless they name the conduction band. Where a strain splits either edge, dipoles and slopes take its mean, while the series takes the highest valence state and the lowest conduction one. Under biaxial strain the crystal is a film on the named plane with a free face, and under uniaxial stress a bar along the named direction with free sides, both by linear elasticity. The values hold only for the printed form and its copies under the host's symmetry. Any form on an unlike site or along an unlike bond wasn't strained, though it can lie close in energy and have slopes of the other sign.", "notes": ["At the charge -3: In the search this pair lay above its separated parts at every Fermi level, so it isn't bound, and would last only while they can't move.", "By the search it can also take the charge +1 and +2, at which it wasn't strained.", "All the methods share a supercell and k-point that needn't have the host's symmetry. Where an unpaired electron has nearly equal orbitals to choose from, that can pick one or turn the dipole."], "host_crystal": {"space_group": "P2_1/c", "a_b_c_Å": {"HSE06": [5.127, 5.174, 5.302], "DD-r²SCAN": [5.102, 5.164, 5.274], "r²SCAN": [5.113, 5.182, 5.295]}, "β_in_HSE06_degrees": 99.6, "volume_per_atom_Å3": {"HSE06": 11.56, "DD-r²SCAN": 11.42, "r²SCAN": 11.53}, "bulk_modulus_GPa": {"HSE06": 209, "DD-r²SCAN": 202, "r²SCAN": 195}, "elastic_constants_in_HSE06_GPa": {"C11": 358, "C12": 180, "C13": 107, "C15": 45, "C22": 421, "C23": 174, "C25": -9, "C33": 305, "C35": 2, "C44": 97, "C46": -11, "C55": 101, "C66": 141}, "band_gap_eV": {"HSE06": 5.72, "DD-r²SCAN": 6.59, "r²SCAN": 4.59}, "gap_under_pressure_meV_per_GPa": {"HSE06": 0.4, "DD-r²SCAN": 7.8, "r²SCAN": 5.4}, "dipole_to_add_per_unit_charge_for_the_conduction_band_in_HSE06_eV": [0.9, 1.7, -2.1, 0.0, -2.7, 0.0]}, "states": [{"charge": -1, "net_spin_μB": 0, "structure_in_HSE06": {"point_group_within_0.1_Å": "1", "in_words": "One Nb has 3 O at 1.86 to 1.95 Å and 4 O at 2.12 to 2.29 Å, and lies on a site of Hf, which in the perfect crystal has 7 neighbours at a mean 2.15 Å. One Sr has 7 O at 2.27 to 2.46 Å, and lies on a site of Hf, which in the perfect crystal has 7 neighbours at a mean 2.15 Å. The host's other largest moves are O by 0.33 Å and O by 0.30 Å.", "nearest_atoms_Å": ["Nb 1.20 0.19 1.13", "Sr -1.19 -0.18 -1.13", "O -0.30 -0.91 1.05", "O 0.78 0.83 -0.62", "O 0.07 1.63 1.80", "O 1.92 -1.27 2.49", "O 2.33 1.17 2.71", "O 2.96 1.26 0.20", "O 2.34 -1.38 -0.08", "O -0.01 -1.99 -1.84", "O -2.01 1.35 -2.66", "O -2.46 1.41 0.18", "O -2.87 -1.48 0.04", "O -2.44 -1.41 -2.85"]}, "Bader_charges_and_volumes_in_HSE06": "Nb +2.92 e and 9.0 Å³; Sr +1.59 e and 14.0 Å³; the perfect host's Hf +2.77 e and 9.8 Å³; the perfect host's O -1.39 e and 12.5 Å³", "elastic_dipole_eV": {"HSE06": [17.6, 13.3, 8.2, 1.4, 1.6, -2.2], "DD-r²SCAN": [18.3, 14.0, 8.6, 1.4, 2.0, -2.2], "r²SCAN": [18.1, 14.1, 8.5, 1.4, 2.1, -2.1]}, "relaxation_volume_Å3": {"HSE06": 9.5, "DD-r²SCAN": 9.9, "r²SCAN": 10.2}, "relaxation_volume_with_the_Fermi_level_at_the_conduction_band_Å3": {"HSE06": 9.4, "DD-r²SCAN": 8.7, "r²SCAN": 9.3}, "slopes_of_the_formation_energy": {"meV_per_%_of_biaxial_strain": {"(0 0 1)": {"HSE06": -228, "DD-r²SCAN": -235, "r²SCAN": -234}}, "meV_per_%_of_strain_under_uniaxial_stress": {"[1 0 0]": {"HSE06": -107, "DD-r²SCAN": -110, "r²SCAN": -107}}}}, {"charge": -2, "net_spin_μB": 1, "structure_in_HSE06": {"point_group_within_0.04_Å": "1", "in_words": "One Sr has 7 O at 2.28 to 2.47 Å, and lies on a site of Hf, which in the perfect crystal has 7 neighbours at a mean 2.15 Å. One Nb has 7 O at 1.93 to 2.31 Å, and lies on a site of Hf, which in the perfect crystal has 7 neighbours at a mean 2.15 Å. The host's other largest moves are O by 0.35 Å. The largest moments, in μB, are 0.75 on Nb.", "nearest_atoms_Å": ["Sr 1.23 0.18 1.10", "Nb -1.22 -0.18 -1.10", "O -0.81 -0.77 0.70", "O 0.43 0.93 -1.06", "O -0.03 -1.67 -1.82", "O -1.87 1.32 -2.53", "O -2.33 -1.18 -2.72", "O -2.33 1.41 0.09", "O 0.04 1.99 1.85", "O -2.99 -1.31 -0.13", "O 2.04 -1.35 2.65", "O 2.50 -1.42 -0.19", "O 2.96 1.48 -0.02", "O 2.47 1.41 2.85"]}, "Bader_charges_and_volumes_in_HSE06": "Sr +1.59 e and 14.0 Å³; Nb +2.54 e and 10.3 Å³", "elastic_dipole_eV": {"HSE06": [22.7, 15.8, 9.1, 0.9, 0.6, -2.3], "DD-r²SCAN": [24.2, 16.5, 10.9, 1.0, 0.8, -2.5], "r²SCAN": [23.4, 16.2, 10.3, 1.0, 0.8, -2.3]}, "relaxation_volume_Å3": {"HSE06": 11.8, "DD-r²SCAN": 13.2, "r²SCAN": 13.1}, "relaxation_volume_with_the_Fermi_level_at_the_conduction_band_Å3": {"HSE06": 11.6, "DD-r²SCAN": 10.7, "r²SCAN": 11.4}, "slopes_of_the_formation_energy": {"meV_per_%_of_biaxial_strain": {"(0 0 1)": {"HSE06": -300, "DD-r²SCAN": -302, "r²SCAN": -294}}, "meV_per_%_of_strain_under_uniaxial_stress": {"[1 0 0]": {"HSE06": -152, "DD-r²SCAN": -164, "r²SCAN": -157}}}}, {"charge": -3, "net_spin_μB": 2, "structure_in_HSE06": {"point_group_within_0.04_Å": "1", "in_words": "One Nb has 7 O at 2.03 to 2.31 Å, and lies on a site of Hf, which in the perfect crystal has 7 neighbours at a mean 2.15 Å. One Sr has 7 O at 2.26 to 2.48 Å, and lies on a site of Hf, which in the perfect crystal has 7 neighbours at a mean 2.15 Å. The largest moments, in μB, are 1.45 on Nb.", "nearest_atoms_Å": ["Nb -1.26 0.17 -1.09", "Sr 1.25 -0.17 1.09", "O -0.70 0.90 0.72", "O 0.47 -0.97 -1.03", "O 0.03 1.73 -1.83", "O -1.86 -1.36 -2.59", "O -2.36 1.23 -2.75", "O -2.32 -1.43 0.11", "O 0.06 -1.96 1.87", "O -2.99 1.33 -0.09", "O 2.07 1.36 2.66", "O 2.55 1.44 -0.18", "O 3.02 -1.47 -0.01", "O 2.51 -1.39 2.85"]}, "Bader_charges_and_volumes_in_HSE06": "Nb +2.13 e and 12.0 Å³; Sr +1.58 e and 14.0 Å³", "elastic_dipole_eV": {"HSE06": [30.6, 21.0, 14.2, 0.5, -0.3, 3.2], "DD-r²SCAN": [33.2, 22.2, 17.6, 0.5, -0.4, 3.3], "r²SCAN": [31.2, 20.9, 16.2, 0.5, -0.4, 3.2]}, "relaxation_volume_Å3": {"HSE06": 16.7, "DD-r²SCAN": 19.4, "r²SCAN": 18.8}, "relaxation_volume_with_the_Fermi_level_at_the_conduction_band_Å3": {"HSE06": 16.5, "DD-r²SCAN": 15.7, "r²SCAN": 16.2}, "slopes_of_the_formation_energy": {"meV_per_%_of_biaxial_strain": {"(0 0 1)": {"HSE06": -387, "DD-r²SCAN": -387, "r²SCAN": -368}}, "meV_per_%_of_strain_under_uniaxial_stress": {"[1 0 0]": {"HSE06": -209, "DD-r²SCAN": -232, "r²SCAN": -218}}}}], "levels": [{"transition": "(-1/-2)", "above_the_valence_band_eV": {"HSE06": 4.27, "DD-r²SCAN": 4.66, "r²SCAN": 3.61}, "growth_of_its_distance_from_the_valence_band_meV_per_GPa": {"HSE06": 14, "DD-r²SCAN": 20, "r²SCAN": 18}, "growth_of_its_distance_from_the_conduction_band_meV_per_GPa": {"HSE06": -14, "DD-r²SCAN": -12, "r²SCAN": -13}}, {"transition": "(-2/-3)", "above_the_valence_band_eV": {"HSE06": 5.06, "DD-r²SCAN": 5.5, "r²SCAN": 4.29}, "growth_of_its_distance_from_the_valence_band_meV_per_GPa": {"HSE06": 31, "DD-r²SCAN": 39, "r²SCAN": 35}, "growth_of_its_distance_from_the_conduction_band_meV_per_GPa": {"HSE06": -30, "DD-r²SCAN": -31, "r²SCAN": -30}}], "agreement_of_the_methods": "Each of the defect's volumes and slopes has 3 methods. Of the 16 that aren't close to zero, they agree on every sign, and their range is a median 8% of the largest size. They agree on the order of the charges' volumes. With r²SCAN in a supercell of 288 sites with its own shape and k-point, the relaxation volume of the charge -1 is 10.2 Å³ against 10.2, which differs by 0% of the host's volume per atom. Its dipole's components change by up to 0.1 eV and its principal values by 0.0, of at most 19.2. With r²SCAN in a supercell of 288 sites with its own shape and k-point, the relaxation volume of the charge -2 is 13.2 Å³ against 13.1, which differs by 0% of the host's volume per atom. Its dipole's components change by up to 0.1 eV and its principal values by 0.1, of at most 24.1. With r²SCAN in a supercell of 288 sites with its own shape and k-point, the relaxation volume of the charge -3 is 18.7 Å³ against 18.8, which differs by 1% of the host's volume per atom. Its dipole's components change by up to 0.2 eV and its principal values by 0.3, of at most 32.1.", "series_in_HSE06": {"hydrostatic_pressure": {"volume_change_%": [-1.5, 0.0, 1.5], "pressure_GPa": [3.05, 0.0, -3.16], "band_gap_eV": [5.732, 5.718, 5.723], "charge_-1": {"change_in_formation_energy_meV": [184, 0, -187], "mean_distance_from_Nb_to_its_3_nearest_O_Å": [1.905, 1.905, 1.906], "mean_distance_from_Sr_to_its_7_nearest_O_Å": [2.364, 2.376, 2.39]}, "charge_-2": {"change_in_formation_energy_meV": [238, 0, -225], "mean_distance_from_Sr_to_its_7_nearest_O_Å": [2.367, 2.378, 2.391], "mean_distance_from_Nb_to_its_3_nearest_O_Å": [1.984, 1.987, 1.992]}, "charge_-3": {"change_in_formation_energy_meV": [344, 0, -314], "mean_distance_from_Nb_to_its_6_nearest_O_Å": [2.156, 2.166, 2.179], "mean_distance_from_Sr_to_its_7_nearest_O_Å": [2.366, 2.377, 2.391]}, "(-1/-2)_above_the_valence_band_eV": [4.322, 4.268, 4.231], "(-2/-3)_above_the_valence_band_eV": [5.169, 5.062, 4.973]}, "biaxial_strain_on_(0 0 1)": {"strain_%": [-2.0, -1.0, 0.0, 1.0, 2.0], "stress_GPa": [-8.91, -4.41, 0.0, 4.24, 8.28], "volume_change_per_unit_strain": 1.08, "band_gap_eV": [5.882, 5.782, 5.718, 5.67, 5.63], "rise_of_the_valence_top_beyond_its_mean_slope_meV": [-37, -8, 0, -7, -28], "charge_-1": {"change_in_formation_energy_meV": [444, 228, 0, -230, -460], "mean_distance_from_Nb_to_its_3_nearest_O_Å": [1.904, 1.904, 1.905, 1.907, 1.909], "mean_distance_from_Sr_to_its_7_nearest_O_Å": [2.355, 2.365, 2.376, 2.388, 2.401]}, "charge_-2": {"change_in_formation_energy_meV": [642, 311, 0, -292, -567], "mean_distance_from_Sr_to_its_7_nearest_O_Å": [2.354, 2.366, 2.378, 2.39, 2.403], "mean_distance_from_Nb_to_its_3_nearest_O_Å": [1.974, 1.981, 1.987, 1.994, 2.001]}, "charge_-3": {"change_in_formation_energy_meV": [803, 395, 0, -376, -728], "mean_distance_from_Nb_to_its_6_nearest_O_Å": [2.149, 2.156, 2.166, 2.176, 2.187], "mean_distance_from_Sr_to_its_7_nearest_O_Å": [2.359, 2.366, 2.377, 2.389, 2.402]}, "(-1/-2)_above_the_valence_band_eV": [4.466, 4.351, 4.268, 4.206, 4.161], "(-2/-3)_above_the_valence_band_eV": [5.223, 5.147, 5.062, 4.978, 4.901]}, "uniaxial_stress_along_[1 0 0]": {"strain_%": [-1.0, 0.0, 1.0], "stress_GPa": [-2.48, 0.0, 2.59], "volume_change_per_unit_strain": 0.49, "band_gap_eV": [5.737, 5.718, 5.7], "charge_-1": {"change_in_formation_energy_meV": [103, 0, -111], "mean_distance_from_Nb_to_its_3_nearest_O_Å": [1.906, 1.905, 1.904], "mean_distance_from_Sr_to_its_7_nearest_O_Å": [2.373, 2.376, 2.38]}, "charge_-2": {"change_in_formation_energy_meV": [150, 0, -156], "mean_distance_from_Sr_to_its_7_nearest_O_Å": [2.375, 2.378, 2.381], "mean_distance_from_Nb_to_its_3_nearest_O_Å": [1.986, 1.987, 1.989]}, "charge_-3": {"change_in_formation_energy_meV": [209, 0, -214], "mean_distance_from_Nb_to_its_6_nearest_O_Å": [2.164, 2.166, 2.168], "mean_distance_from_Sr_to_its_7_nearest_O_Å": [2.374, 2.377, 2.381]}, "(-1/-2)_above_the_valence_band_eV": [4.315, 4.268, 4.223], "(-2/-3)_above_the_valence_band_eV": [5.121, 5.062, 5.004]}}, "run_times": ["HSE06 relaxation and search for lower states of the perfect supercell, in the DFT code (144 atoms): 42 s on one H200.", "HSE06 relaxation and search for lower states, in the DFT code, 3 runs (144 atoms): 40 to 58 s each on one H100.", "HSE06 relaxations and searches for lower states under strain of the perfect supercell, in the DFT code, 2 runs (144 atoms): 76 to 92 s each on one H200.", "HSE06 relaxations and searches for lower states under strain of the perfect supercell, in the DFT code (144 atoms): 138 s on one H100.", "HSE06 relaxations and searches for lower states under strain, in the DFT code, 3 runs (144 atoms): 272 to 397 s each on one H100.", "DD-r²SCAN relaxation and search for lower states of the perfect supercell, in the DFT code (144 atoms): 56 s on one H200.", "DD-r²SCAN relaxation and search for lower states, in the DFT code, 3 runs (144 atoms): 57 to 94 s each on one H100.", "r²SCAN relaxation and search for lower states of the perfect supercell, in the DFT code (144 atoms): 178 s on 16 vCPUs (AMD EPYC).", "r²SCAN relaxation and search for lower states, in the DFT code, 3 runs (144 atoms): 251 to 329 s each on 16 vCPUs (Intel Xeon 6975P-C).", "r²SCAN relaxation and search for lower states of the perfect supercell, in the DFT code (288 atoms): 369 s on 32 vCPUs (AMD EPYC).", "r²SCAN relaxation and search for lower states, in the DFT code, 3 runs (288 atoms): 745 to 966 s each on 32 vCPUs (AMD EPYC 9755, Intel Xeon 6975P-C)."]}